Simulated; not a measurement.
{"series": "Thermal ALD on Ir(211) from Ir(EtCp)(cod)", "what_changes": "the co-reactant", "about": "These values are gathered from the members' own records, and the series may have further members that aren't given here. A pair of members is compared in the methods that have both. The methods disagree on it if two put it in opposite orders, each by more than any stated margin, and it's otherwise too close to tell if one is within that margin. Signs are counted likewise. A percentage is null where the mean size is within the margin. Agreement between methods doesn't show that they're right.", "quantities": [{"quantity": "the lowest temperature at which the film grows, limited or not, in K", "methods_and_checks": ["Our own mean-field simulations of thermal ALD on one face of the film, every 25 °C from 50 to 650 °C, with rate constants from plane-wave DFT: rev-vdW-DF2's structures and vibrations, and each functional's single points. Doses are 10 Pa of the precursor for 2 s and 100 Pa of each co-reactant for 10 s. optB88-vdW is close kin to rev-vdW-DF2, and RPBE has no dispersion, which can give a molecule a false barrier to landing. The model has only the film's own surface and buries free carbon only where a quantity says so, so it can miss the decomposition that ends a real window. It assumes that by-products never return, so that an uphill cycle can run, that a dose of Si or B limits itself, and that just one layer of a compound film can react in a cycle, and mixes freely. It also assumes that H and a co-reactant's own species don't crowd the precursor's, though in DFT's layers they do. Many windows rest on that, so a note gives rev-vdW-DF2's value with shared crowding where it differs. Each cycle has its own list of steps, whose choice can change a carbon-bearing precursor's growth hundreds of times, and decide whether there is any. A full layer can jam, since a step's products need their whole size in it, which can give a false lack of growth. Growth can be very sensitive to those sizes: making one residue 7% smaller cut one cycle's a hundredfold, and giving fragments that differ only in H their own sizes, in place of one, moved some onsets by over 200 K, in several functionals alike. Growth counts as the film's where it's near its composition, the precursor doesn't go on depositing with its residues, and no one foreign solid stays favoured, with over one atom a nm² of its foreign elements on the face, through all the doses (in unlimited growth, the precursor's) of the last cycle, or of most of the last ones where they swing. One usually is after some dose, so a real film may be impure. Growth doesn't count as self-limited where a longer dose of the precursor, or of a co-reactant with Al or Zn, was found to raise the deposit steeply, to several layers. All four functionals put every checked deposition from a halide, a carbonyl or RuO4 too far uphill, by about half of its enthalpy's mean size, so a lack of growth, or etching, may be false even where they agree. This model missed our pass mark against published processes (70% of each outcome right, and temperatures within 50 K, better than guessing their median and 75% in order). So did an earlier version, whose cases guided its changes. It ran at its own doses, on flat faces, and is fitted to no case, but wasn't built blind to any. Growth counted, self-limited or not, at any temperature that the paper tried, unless one foreign solid stayed favoured. The figures are rev-vdW-DF2's. Its new cases are too few for a pass. Of 6 processes that grew the metal, it grew it in 3, but all of those are just old cases with one more dose. In 6 that grew an oxide or a nitride, it grew no metal, but nothing else either. For 7 precursors, its temperatures of decomposition were a mean 219 K from the published ones (42% of the absolute temperature; +162 K with its sign), or 120 K (23%; +40 K) if their carbon can become graphite, against 85 K for guessing their median. Many of the published ones are only upper bounds, and one is disputed. On the old cases, which are no test of the changes, it grew the metal in 19 of the 24 that did (RPBE in 4, and rev-vdW-DF2 in 2 if every adsorbate crowds every other), and wrongly in 3 of the 11 that didn't. It was off by 78 K (16%; +58 K) in 18 lowest reported temperatures of growth, against 47 K for guessing, and by 267 K (50%; +255 K) in 8 of decomposition, or 126 K (24%; +37 K) with graphite, against 86 K. Temperatures outside 50 to 650 °C count as those ends, and without graphite 9 of the 15 precursors didn't decompose below 650 °C. Most of the processes that grew the metal burn the ligands of Ru, Rh or Ir, and none confirms the model's growth from a chloride, or of a silicide or an aluminide. The model also missed our pass mark on published processes for Co, Cu, Ni, Pt, W and four nitrides, with no silicide or aluminide among them. They were listed beforehand, but the model was then changed after runs on closely related cycles, and a few weren't calculated. In rev-vdW-DF2 it grew the metal in 13 of 15 that did (7 if every adsorbate crowds every other, and 4 in RPBE), though two of those were only a Cu precursor's own decomposition. The count stayed at 13 until more of nitrogen's steps were added, which made it 14, but that came after these results had been seen, so the gain is no test. It grew the metal in just 2 of 12 more that had been set aside as poorer tests. It grew a conducting nitride in 2 of 10 that did, and only from 450 °C. Of 28 that gave an oxide, another nitride or nothing, it wrongly grew the conductor in 11 (4 with that crowding), and nothing in 14. With O₂ or O₃ as the only co-reactant, all 12 processes of Co, Cu, Ni and W really gave oxides, but it gave the metal in 7. It was off by a mean 122 K (23% of the absolute temperature; +89 K with its sign) in 11 lowest reported temperatures of growth, most of all on the nitrides, against 79 K for guessing their median. In 11 temperatures of decomposition, many only bounds and none on Cu or Ni, it was off by 264 K (51%; +264 K), or 135 K (26%; +84 K) with graphite, against 66 K. Those figures count as 650 °C the 2 that didn't grow below that, and the 7 that didn't decompose (1 with graphite)."], "members": [{"member": "CH3OH", "note": "None up to 923 K in rev-vdW-DF2, r²SCAN+rVV10, optB88-vdW and RPBE. In the model all sites are alike, and each fragment and top has the best place that was found, so on this face every site can act as the step's edge, and the terraces have no paths of their own. As the precursor lands, a ligand already lets go of much of its hold on the metal, so its binding includes that, and its first barriers aren't those of the whole molecule. Whether a search finds such a form is partly chance, and can make similar precursors' binding differ by over 2 eV. The precursor's carbon has no sink in the model's main runs, so any that stays shuts the face, and limits the growth by assumption. A lack of deposition by the precursor alone, or a window's upper end, is therefore no sign that it's stable. In the other limit, if its carbon can also become graphite with no barrier, which may be too easy, the precursor alone first goes on depositing at 375 °C in rev-vdW-DF2. Only bare C atoms and chains become graphite, so any other fragments can jam the face, and delay that by over 100 K."}, {"member": "H2", "note": "With shared crowding, 898 K. The cycles already deposit from 623 K in optB88-vdW (solid C), and only the favouring of that solid keeps this from counting. How much of it would form wasn't calculated. At 375 °C rev-vdW-DF2 favours solid C after Ir(EtCp)(cod), by 0.72 eV an atom. The model keeps such atoms on top, for another dose to remove, so a real film may be less pure, or that solid. In the model all sites are alike, and each fragment and top has the best place that was found, so on this face every site can act as the step's edge, and the terraces have no paths of their own. As the precursor lands, a ligand already lets go of much of its hold on the metal, so its binding includes that, and its first barriers aren't those of the whole molecule. Whether a search finds such a form is partly chance, and can make similar precursors' binding differ by over 2 eV. The precursor's carbon has no sink in the model's main runs, so any that stays shuts the face, and limits the growth by assumption. A lack of deposition by the precursor alone, or a window's upper end, is therefore no sign that it's stable. In the other limit, if its carbon can also become graphite with no barrier, which may be too easy, the precursor alone first goes on depositing at 375 °C in rev-vdW-DF2. Only bare C atoms and chains become graphite, so any other fragments can jam the face, and delay that by over 100 K. At 350 °C in r²SCAN+rVV10; 350 °C in optB88-vdW the cycles don't settle, but swing, and their mean is given. Such swings need the model's uniform layer, and may not be real.", "rev-vdW-DF2": 598.0, "r²SCAN+rVV10": 623.0, "optB88-vdW": 648.0, "RPBE": 623.0}, {"member": "H2O", "note": "With shared crowding, 673 K. At 375 °C rev-vdW-DF2 favours solid C after Ir(EtCp)(cod), by 0.72 eV an atom. The model keeps such atoms on top, for another dose to remove, so a real film may be less pure, or that solid. In the model all sites are alike, and each fragment and top has the best place that was found, so on this face every site can act as the step's edge, and the terraces have no paths of their own. As the precursor lands, a ligand already lets go of much of its hold on the metal, so its binding includes that, and its first barriers aren't those of the whole molecule. Whether a search finds such a form is partly chance, and can make similar precursors' binding differ by over 2 eV. The precursor's carbon has no sink in the model's main runs, so any that stays shuts the face, and limits the growth by assumption. A lack of deposition by the precursor alone, or a window's upper end, is therefore no sign that it's stable. In the other limit, if its carbon can also become graphite with no barrier, which may be too easy, the precursor alone first goes on depositing at 375 °C in rev-vdW-DF2. Only bare C atoms and chains become graphite, so any other fragments can jam the face, and delay that by over 100 K. At 375 to 400 °C in optB88-vdW the cycles don't settle, but swing, and their mean is given. Such swings need the model's uniform layer, and may not be real.", "rev-vdW-DF2": 623.0, "r²SCAN+rVV10": 623.0, "optB88-vdW": 648.0, "RPBE": 648.0}, {"member": "HCOOH", "note": "With shared crowding, 673 K. The cycles already deposit from 623 K in rev-vdW-DF2 (solid C), 648 K in r²SCAN+rVV10 (solid C) and 648 K in optB88-vdW (solid C), and only the favouring of that solid keeps this from counting. How much of it would form wasn't calculated. In the model all sites are alike, and each fragment and top has the best place that was found, so on this face every site can act as the step's edge, and the terraces have no paths of their own. As the precursor lands, a ligand already lets go of much of its hold on the metal, so its binding includes that, and its first barriers aren't those of the whole molecule. Whether a search finds such a form is partly chance, and can make similar precursors' binding differ by over 2 eV. The precursor's carbon has no sink in the model's main runs, so any that stays shuts the face, and limits the growth by assumption. A lack of deposition by the precursor alone, or a window's upper end, is therefore no sign that it's stable. In the other limit, if its carbon can also become graphite with no barrier, which may be too easy, the precursor alone first goes on depositing at 375 °C in rev-vdW-DF2. Only bare C atoms and chains become graphite, so any other fragments can jam the face, and delay that by over 100 K. At 350 °C in optB88-vdW the cycles don't settle, but swing, and their mean is given. Such swings need the model's uniform layer, and may not be real.", "rev-vdW-DF2": 698.0, "r²SCAN+rVV10": 748.0, "optB88-vdW": 698.0, "RPBE": 648.0}, {"member": "N2H4", "note": "With shared crowding, 748 K. The cycles already deposit from 623 K in rev-vdW-DF2 (solid C), 648 K in r²SCAN+rVV10 (solid C) and 623 K in optB88-vdW (solid C), and only the favouring of that solid keeps this from counting. How much of it would form wasn't calculated. At 400 °C rev-vdW-DF2 favours solid C after Ir(EtCp)(cod), by 0.67 eV an atom. The model keeps such atoms on top, for another dose to remove, so a real film may be less pure, or that solid. In the model all sites are alike, and each fragment and top has the best place that was found, so on this face every site can act as the step's edge, and the terraces have no paths of their own. As the precursor lands, a ligand already lets go of much of its hold on the metal, so its binding includes that, and its first barriers aren't those of the whole molecule. Whether a search finds such a form is partly chance, and can make similar precursors' binding differ by over 2 eV. The precursor's carbon has no sink in the model's main runs, so any that stays shuts the face, and limits the growth by assumption. A lack of deposition by the precursor alone, or a window's upper end, is therefore no sign that it's stable. In the other limit, if its carbon can also become graphite with no barrier, which may be too easy, the precursor alone first goes on depositing at 375 °C in rev-vdW-DF2. Only bare C atoms and chains become graphite, so any other fragments can jam the face, and delay that by over 100 K. At 325 °C in rev-vdW-DF2; 375 °C in r²SCAN+rVV10; 350 °C in optB88-vdW the cycles don't settle, but swing, and their mean is given. Such swings need the model's uniform layer, and may not be real.", "rev-vdW-DF2": 648.0, "r²SCAN+rVV10": 673.0, "optB88-vdW": 648.0, "RPBE": 648.0}, {"member": "NH3", "note": "With shared crowding, 673 K. The cycles already deposit from 623 K in r²SCAN+rVV10 (solid C), and only the favouring of that solid keeps this from counting. How much of it would form wasn't calculated. At 375 °C rev-vdW-DF2 favours solid C after Ir(EtCp)(cod), by 0.73 eV an atom. The model keeps such atoms on top, for another dose to remove, so a real film may be less pure, or that solid. In the model all sites are alike, and each fragment and top has the best place that was found, so on this face every site can act as the step's edge, and the terraces have no paths of their own. As the precursor lands, a ligand already lets go of much of its hold on the metal, so its binding includes that, and its first barriers aren't those of the whole molecule. Whether a search finds such a form is partly chance, and can make similar precursors' binding differ by over 2 eV. The precursor's carbon has no sink in the model's main runs, so any that stays shuts the face, and limits the growth by assumption. A lack of deposition by the precursor alone, or a window's upper end, is therefore no sign that it's stable. In the other limit, if its carbon can also become graphite with no barrier, which may be too easy, the precursor alone first goes on depositing at 375 °C in rev-vdW-DF2. Only bare C atoms and chains become graphite, so any other fragments can jam the face, and delay that by over 100 K. At 350 °C in r²SCAN+rVV10; 375 to 400 °C in optB88-vdW the cycles don't settle, but swing, and their mean is given. Such swings need the model's uniform layer, and may not be real.", "rev-vdW-DF2": 598.0, "r²SCAN+rVV10": 648.0, "optB88-vdW": 648.0, "RPBE": 648.0}, {"member": "O2", "note": "None up to 923 K in RPBE. With shared crowding, none. At 350 °C rev-vdW-DF2 favours solid C after Ir(EtCp)(cod), by 0.77 eV an atom; and IrO2 after O2, by 0.38 eV an atom. The model keeps such atoms on top, for another dose to remove, so a real film may be less pure, or that solid. In the model all sites are alike, and each fragment and top has the best place that was found, so on this face every site can act as the step's edge, and the terraces have no paths of their own. As the precursor lands, a ligand already lets go of much of its hold on the metal, so its binding includes that, and its first barriers aren't those of the whole molecule. Whether a search finds such a form is partly chance, and can make similar precursors' binding differ by over 2 eV. The precursor's carbon has no sink in the model's main runs, so any that stays shuts the face, and limits the growth by assumption. A lack of deposition by the precursor alone, or a window's upper end, is therefore no sign that it's stable. In the other limit, if its carbon can also become graphite with no barrier, which may be too easy, the precursor alone first goes on depositing at 375 °C in rev-vdW-DF2. Only bare C atoms and chains become graphite, so any other fragments can jam the face, and delay that by over 100 K. IrO2 or IrO3 leaves as fast as its vapour pressure in the model allows at 325 to 650 °C in rev-vdW-DF2; 500 to 650 °C in r²SCAN+rVV10; 325 to 650 °C in optB88-vdW. That rate is an upper bound, and the pressure can be several powers of ten off, so any etching, onset or end of growth there is unsure. At 350 to 375 °C in r²SCAN+rVV10 the cycles don't settle, but swing, and their mean is given. Such swings need the model's uniform layer, and may not be real. Up to 400 °C the film is etched as IrO3 in only some functionals (375 to 400 °C in rev-vdW-DF2; 375 to 400 °C in optB88-vdW; 100 to 400 °C in RPBE), so that may be their error. At 100 °C that gas's vapour pressure is about 1e-16 Pa in rev-vdW-DF2, 1e-25 Pa in r²SCAN+rVV10, 1e-17 Pa in optB88-vdW and 1e3 Pa in RPBE. In rev-vdW-DF2 at 125 to 475 °C the cycles leave over 1.5 units of adsorbed oxide on each nm². It's crowded by its footprint, a rough rule on which the growth can depend strongly.", "rev-vdW-DF2": 623.0, "r²SCAN+rVV10": 623.0, "optB88-vdW": 623.0}, {"member": "O2 and then H2", "note": "None up to 923 K in RPBE. With shared crowding, none. At 350 °C rev-vdW-DF2 favours solid C after Ir(EtCp)(cod), by 0.72 eV an atom; and IrO2 after O2, by 0.38 eV an atom. The model keeps such atoms on top, for another dose to remove, so a real film may be less pure, or that solid. In the model all sites are alike, and each fragment and top has the best place that was found, so on this face every site can act as the step's edge, and the terraces have no paths of their own. As the precursor lands, a ligand already lets go of much of its hold on the metal, so its binding includes that, and its first barriers aren't those of the whole molecule. Whether a search finds such a form is partly chance, and can make similar precursors' binding differ by over 2 eV. The precursor's carbon has no sink in the model's main runs, so any that stays shuts the face, and limits the growth by assumption. A lack of deposition by the precursor alone, or a window's upper end, is therefore no sign that it's stable. In the other limit, if its carbon can also become graphite with no barrier, which may be too easy, the precursor alone first goes on depositing at 375 °C in rev-vdW-DF2. Only bare C atoms and chains become graphite, so any other fragments can jam the face, and delay that by over 100 K. IrO2 or IrO3 leaves as fast as its vapour pressure in the model allows at 325 to 650 °C in rev-vdW-DF2; 500 to 650 °C in r²SCAN+rVV10; 325 to 650 °C in optB88-vdW. That rate is an upper bound, and the pressure can be several powers of ten off, so any etching, onset or end of growth there is unsure. At 325 °C in r²SCAN+rVV10; 350 °C in optB88-vdW the cycles don't settle, but swing, and their mean is given. Such swings need the model's uniform layer, and may not be real. Up to 400 °C the film is etched as IrO3 in only some functionals (375 to 400 °C in rev-vdW-DF2; 400 °C in optB88-vdW; 100 to 400 °C in RPBE), so that may be their error. At 100 °C that gas's vapour pressure is about 1e-16 Pa in rev-vdW-DF2, 1e-25 Pa in r²SCAN+rVV10, 1e-17 Pa in optB88-vdW and 1e3 Pa in RPBE.", "rev-vdW-DF2": 598.0, "r²SCAN+rVV10": 623.0, "optB88-vdW": 623.0}, {"member": "O3", "note": "None up to 923 K in RPBE. With shared crowding, none. At 375 °C rev-vdW-DF2 favours solid C after Ir(EtCp)(cod), by 0.73 eV an atom; and IrO2 after O3, by 0.92 eV an atom. The model keeps such atoms on top, for another dose to remove, so a real film may be less pure, or that solid. In the model all sites are alike, and each fragment and top has the best place that was found, so on this face every site can act as the step's edge, and the terraces have no paths of their own. As the precursor lands, a ligand already lets go of much of its hold on the metal, so its binding includes that, and its first barriers aren't those of the whole molecule. Whether a search finds such a form is partly chance, and can make similar precursors' binding differ by over 2 eV. The precursor's carbon has no sink in the model's main runs, so any that stays shuts the face, and limits the growth by assumption. A lack of deposition by the precursor alone, or a window's upper end, is therefore no sign that it's stable. In the other limit, if its carbon can also become graphite with no barrier, which may be too easy, the precursor alone first goes on depositing at 375 °C in rev-vdW-DF2. Only bare C atoms and chains become graphite, so any other fragments can jam the face, and delay that by over 100 K. IrO2 or IrO3 leaves as fast as its vapour pressure in the model allows at 325 and 400 to 650 °C in rev-vdW-DF2; 500 to 650 °C in r²SCAN+rVV10; 325 to 350 and 400 to 650 °C in optB88-vdW; 75 °C in RPBE. That rate is an upper bound, and the pressure can be several powers of ten off, so any etching, onset or end of growth there is unsure. At 150 and 375 °C in r²SCAN+rVV10; 225 °C in optB88-vdW the cycles don't settle, but swing, and their mean is given. Such swings need the model's uniform layer, and may not be real. Up to 400 °C the film is etched as IrO3 in only some functionals (400 °C in rev-vdW-DF2; 400 °C in optB88-vdW; 50 to 400 °C in RPBE), so that may be their error. At 50 °C that gas's vapour pressure is about 1e-21 Pa in rev-vdW-DF2, 1e-30 Pa in r²SCAN+rVV10, 1e-22 Pa in optB88-vdW and 1e2 Pa in RPBE. In rev-vdW-DF2 at 50 to 75, 125 and 175 to 475 °C the cycles leave over 1.5 units of adsorbed oxide on each nm². It's crowded by its footprint, a rough rule on which the growth can depend strongly. Near or below the simulated amounts of O*, DFT's layers rebuild the face or react, so their saturation is unsure, and a real face may go on reacting.", "rev-vdW-DF2": 623.0, "r²SCAN+rVV10": 648.0, "optB88-vdW": 623.0}, {"member": "O3 and then H2", "note": "None up to 923 K in RPBE. With shared crowding, none. At 350 °C rev-vdW-DF2 favours solid C after Ir(EtCp)(cod), by 0.72 eV an atom; and IrO2 after O3, by 0.96 eV an atom. The model keeps such atoms on top, for another dose to remove, so a real film may be less pure, or that solid. In the model all sites are alike, and each fragment and top has the best place that was found, so on this face every site can act as the step's edge, and the terraces have no paths of their own. As the precursor lands, a ligand already lets go of much of its hold on the metal, so its binding includes that, and its first barriers aren't those of the whole molecule. Whether a search finds such a form is partly chance, and can make similar precursors' binding differ by over 2 eV. The precursor's carbon has no sink in the model's main runs, so any that stays shuts the face, and limits the growth by assumption. A lack of deposition by the precursor alone, or a window's upper end, is therefore no sign that it's stable. In the other limit, if its carbon can also become graphite with no barrier, which may be too easy, the precursor alone first goes on depositing at 375 °C in rev-vdW-DF2. Only bare C atoms and chains become graphite, so any other fragments can jam the face, and delay that by over 100 K. IrO2 or IrO3 leaves as fast as its vapour pressure in the model allows at 325 and 400 to 650 °C in rev-vdW-DF2; 500 to 650 °C in r²SCAN+rVV10; 325 to 650 °C in optB88-vdW; 75 °C in RPBE. That rate is an upper bound, and the pressure can be several powers of ten off, so any etching, onset or end of growth there is unsure. At 325 °C in r²SCAN+rVV10; 350 °C in optB88-vdW the cycles don't settle, but swing, and their mean is given. Such swings need the model's uniform layer, and may not be real. Up to 400 °C the film is etched as IrO3 in only some functionals (400 °C in rev-vdW-DF2; 400 °C in optB88-vdW; 50 to 400 °C in RPBE), so that may be their error. At 50 °C that gas's vapour pressure is about 1e-21 Pa in rev-vdW-DF2, 1e-30 Pa in r²SCAN+rVV10, 1e-22 Pa in optB88-vdW and 1e2 Pa in RPBE.", "rev-vdW-DF2": 598.0, "r²SCAN+rVV10": 623.0, "optB88-vdW": 623.0}], "agreement": {"margin": 25.0, "all methods but RPBE": {"on_each_member's_sign": {"agree": 9, "disagree": 0}, "on_each_pair's_order": {"agree": 8, "disagree": 0, "too_close_to_tell": 28}}, "all methods": {"on_each_member's_sign": {"agree": 9, "disagree": 0}, "on_each_pair's_order": {"agree": 4, "disagree": 0, "too_close_to_tell": 32}}, "r²SCAN+rVV10 against rev-vdW-DF2": {"on_each_member's_sign": {"agree": 9, "disagree": 0}, "on_each_pair's_order": {"agree": 11, "disagree": 0, "too_close_to_tell": 25}, "mean_difference": 25.0, "mean_absolute_difference_as_percent_of_the_mean_size": 4.0, "mean_absolute_difference_in_changes_between_members_as_percent_of_their_mean_size": 56.0}, "optB88-vdW against rev-vdW-DF2": {"on_each_member's_sign": {"agree": 9, "disagree": 0}, "on_each_pair's_order": {"agree": 8, "disagree": 0, "too_close_to_tell": 28}, "mean_difference": 19.4, "mean_absolute_difference_as_percent_of_the_mean_size": 3.1, "mean_absolute_difference_in_changes_between_members_as_percent_of_their_mean_size": 68.0}, "RPBE against rev-vdW-DF2": {"on_each_member's_sign": {"agree": 5, "disagree": 0}, "on_each_pair's_order": {"agree": 0, "disagree": 0, "too_close_to_tell": 10}, "mean_difference": 10.0, "mean_absolute_difference_as_percent_of_the_mean_size": 4.7, "mean_absolute_difference_in_changes_between_members_as_percent_of_their_mean_size": 90.0}}}, {"quantity": "the width of the film's window of self-limited growth up to 400 °C, in K (25 for each temperature in it)", "methods_and_checks": ["Our own mean-field simulations of thermal ALD on one face of the film, every 25 °C from 50 to 650 °C, with rate constants from plane-wave DFT: rev-vdW-DF2's structures and vibrations, and each functional's single points. Doses are 10 Pa of the precursor for 2 s and 100 Pa of each co-reactant for 10 s. optB88-vdW is close kin to rev-vdW-DF2, and RPBE has no dispersion, which can give a molecule a false barrier to landing. The model has only the film's own surface and buries free carbon only where a quantity says so, so it can miss the decomposition that ends a real window. It assumes that by-products never return, so that an uphill cycle can run, that a dose of Si or B limits itself, and that just one layer of a compound film can react in a cycle, and mixes freely. It also assumes that H and a co-reactant's own species don't crowd the precursor's, though in DFT's layers they do. Many windows rest on that, so a note gives rev-vdW-DF2's value with shared crowding where it differs. Each cycle has its own list of steps, whose choice can change a carbon-bearing precursor's growth hundreds of times, and decide whether there is any. A full layer can jam, since a step's products need their whole size in it, which can give a false lack of growth. Growth can be very sensitive to those sizes: making one residue 7% smaller cut one cycle's a hundredfold, and giving fragments that differ only in H their own sizes, in place of one, moved some onsets by over 200 K, in several functionals alike. Growth counts as the film's where it's near its composition, the precursor doesn't go on depositing with its residues, and no one foreign solid stays favoured, with over one atom a nm² of its foreign elements on the face, through all the doses (in unlimited growth, the precursor's) of the last cycle, or of most of the last ones where they swing. One usually is after some dose, so a real film may be impure. Growth doesn't count as self-limited where a longer dose of the precursor, or of a co-reactant with Al or Zn, was found to raise the deposit steeply, to several layers. All four functionals put every checked deposition from a halide, a carbonyl or RuO4 too far uphill, by about half of its enthalpy's mean size, so a lack of growth, or etching, may be false even where they agree. This model missed our pass mark against published processes (70% of each outcome right, and temperatures within 50 K, better than guessing their median and 75% in order). So did an earlier version, whose cases guided its changes. It ran at its own doses, on flat faces, and is fitted to no case, but wasn't built blind to any. Growth counted, self-limited or not, at any temperature that the paper tried, unless one foreign solid stayed favoured. The figures are rev-vdW-DF2's. Its new cases are too few for a pass. Of 6 processes that grew the metal, it grew it in 3, but all of those are just old cases with one more dose. In 6 that grew an oxide or a nitride, it grew no metal, but nothing else either. For 7 precursors, its temperatures of decomposition were a mean 219 K from the published ones (42% of the absolute temperature; +162 K with its sign), or 120 K (23%; +40 K) if their carbon can become graphite, against 85 K for guessing their median. Many of the published ones are only upper bounds, and one is disputed. On the old cases, which are no test of the changes, it grew the metal in 19 of the 24 that did (RPBE in 4, and rev-vdW-DF2 in 2 if every adsorbate crowds every other), and wrongly in 3 of the 11 that didn't. It was off by 78 K (16%; +58 K) in 18 lowest reported temperatures of growth, against 47 K for guessing, and by 267 K (50%; +255 K) in 8 of decomposition, or 126 K (24%; +37 K) with graphite, against 86 K. Temperatures outside 50 to 650 °C count as those ends, and without graphite 9 of the 15 precursors didn't decompose below 650 °C. Most of the processes that grew the metal burn the ligands of Ru, Rh or Ir, and none confirms the model's growth from a chloride, or of a silicide or an aluminide. The model also missed our pass mark on published processes for Co, Cu, Ni, Pt, W and four nitrides, with no silicide or aluminide among them. They were listed beforehand, but the model was then changed after runs on closely related cycles, and a few weren't calculated. In rev-vdW-DF2 it grew the metal in 13 of 15 that did (7 if every adsorbate crowds every other, and 4 in RPBE), though two of those were only a Cu precursor's own decomposition. The count stayed at 13 until more of nitrogen's steps were added, which made it 14, but that came after these results had been seen, so the gain is no test. It grew the metal in just 2 of 12 more that had been set aside as poorer tests. It grew a conducting nitride in 2 of 10 that did, and only from 450 °C. Of 28 that gave an oxide, another nitride or nothing, it wrongly grew the conductor in 11 (4 with that crowding), and nothing in 14. With O₂ or O₃ as the only co-reactant, all 12 processes of Co, Cu, Ni and W really gave oxides, but it gave the metal in 7. It was off by a mean 122 K (23% of the absolute temperature; +89 K with its sign) in 11 lowest reported temperatures of growth, most of all on the nitrides, against 79 K for guessing their median. In 11 temperatures of decomposition, many only bounds and none on Cu or Ni, it was off by 264 K (51%; +264 K), or 135 K (26%; +84 K) with graphite, against 66 K. Those figures count as 650 °C the 2 that didn't grow below that, and the 7 that didn't decompose (1 with graphite)."], "members": [{"member": "CH3OH", "note": "In the model all sites are alike, and each fragment and top has the best place that was found, so on this face every site can act as the step's edge, and the terraces have no paths of their own. As the precursor lands, a ligand already lets go of much of its hold on the metal, so its binding includes that, and its first barriers aren't those of the whole molecule. Whether a search finds such a form is partly chance, and can make similar precursors' binding differ by over 2 eV. The precursor's carbon has no sink in the model's main runs, so any that stays shuts the face, and limits the growth by assumption. A lack of deposition by the precursor alone, or a window's upper end, is therefore no sign that it's stable. In the other limit, if its carbon can also become graphite with no barrier, which may be too easy, the precursor alone first goes on depositing at 375 °C in rev-vdW-DF2. Only bare C atoms and chains become graphite, so any other fragments can jam the face, and delay that by over 100 K.", "rev-vdW-DF2": 0.0, "r²SCAN+rVV10": 0.0, "optB88-vdW": 0.0, "RPBE": 0.0}, {"member": "H2", "note": "With shared crowding, 0 K. The precursor's own deposition leaves 50 K of rev-vdW-DF2's window if its carbon can also become graphite with no barrier. At 375 °C rev-vdW-DF2 favours solid C after Ir(EtCp)(cod), by 0.72 eV an atom. The model keeps such atoms on top, for another dose to remove, so a real film may be less pure, or that solid. In the model all sites are alike, and each fragment and top has the best place that was found, so on this face every site can act as the step's edge, and the terraces have no paths of their own. As the precursor lands, a ligand already lets go of much of its hold on the metal, so its binding includes that, and its first barriers aren't those of the whole molecule. Whether a search finds such a form is partly chance, and can make similar precursors' binding differ by over 2 eV. The precursor's carbon has no sink in the model's main runs, so any that stays shuts the face, and limits the growth by assumption. A lack of deposition by the precursor alone, or a window's upper end, is therefore no sign that it's stable. In the other limit, if its carbon can also become graphite with no barrier, which may be too easy, the precursor alone first goes on depositing at 375 °C in rev-vdW-DF2. Only bare C atoms and chains become graphite, so any other fragments can jam the face, and delay that by over 100 K. At 350 °C in r²SCAN+rVV10; 350 °C in optB88-vdW the cycles don't settle, but swing, and their mean is given. Such swings need the model's uniform layer, and may not be real.", "rev-vdW-DF2": 100.0, "r²SCAN+rVV10": 75.0, "optB88-vdW": 50.0, "RPBE": 75.0}, {"member": "H2O", "note": "With shared crowding, 25 K. The precursor's own deposition leaves 25 K of rev-vdW-DF2's window if its carbon can also become graphite with no barrier. At 375 °C rev-vdW-DF2 favours solid C after Ir(EtCp)(cod), by 0.72 eV an atom. The model keeps such atoms on top, for another dose to remove, so a real film may be less pure, or that solid. In the model all sites are alike, and each fragment and top has the best place that was found, so on this face every site can act as the step's edge, and the terraces have no paths of their own. As the precursor lands, a ligand already lets go of much of its hold on the metal, so its binding includes that, and its first barriers aren't those of the whole molecule. Whether a search finds such a form is partly chance, and can make similar precursors' binding differ by over 2 eV. The precursor's carbon has no sink in the model's main runs, so any that stays shuts the face, and limits the growth by assumption. A lack of deposition by the precursor alone, or a window's upper end, is therefore no sign that it's stable. In the other limit, if its carbon can also become graphite with no barrier, which may be too easy, the precursor alone first goes on depositing at 375 °C in rev-vdW-DF2. Only bare C atoms and chains become graphite, so any other fragments can jam the face, and delay that by over 100 K. At 375 to 400 °C in optB88-vdW the cycles don't settle, but swing, and their mean is given. Such swings need the model's uniform layer, and may not be real.", "rev-vdW-DF2": 75.0, "r²SCAN+rVV10": 75.0, "optB88-vdW": 50.0, "RPBE": 50.0}, {"member": "HCOOH", "note": "With shared crowding, 25 K. In the model all sites are alike, and each fragment and top has the best place that was found, so on this face every site can act as the step's edge, and the terraces have no paths of their own. As the precursor lands, a ligand already lets go of much of its hold on the metal, so its binding includes that, and its first barriers aren't those of the whole molecule. Whether a search finds such a form is partly chance, and can make similar precursors' binding differ by over 2 eV. The precursor's carbon has no sink in the model's main runs, so any that stays shuts the face, and limits the growth by assumption. A lack of deposition by the precursor alone, or a window's upper end, is therefore no sign that it's stable. In the other limit, if its carbon can also become graphite with no barrier, which may be too easy, the precursor alone first goes on depositing at 375 °C in rev-vdW-DF2. Only bare C atoms and chains become graphite, so any other fragments can jam the face, and delay that by over 100 K. At 350 °C in optB88-vdW the cycles don't settle, but swing, and their mean is given. Such swings need the model's uniform layer, and may not be real.", "rev-vdW-DF2": 0.0, "r²SCAN+rVV10": 0.0, "optB88-vdW": 0.0, "RPBE": 50.0}, {"member": "N2H4", "note": "With shared crowding, 0 K. The precursor's own deposition leaves 0 K of rev-vdW-DF2's window if its carbon can also become graphite with no barrier. At 400 °C rev-vdW-DF2 favours solid C after Ir(EtCp)(cod), by 0.67 eV an atom. The model keeps such atoms on top, for another dose to remove, so a real film may be less pure, or that solid. In the model all sites are alike, and each fragment and top has the best place that was found, so on this face every site can act as the step's edge, and the terraces have no paths of their own. As the precursor lands, a ligand already lets go of much of its hold on the metal, so its binding includes that, and its first barriers aren't those of the whole molecule. Whether a search finds such a form is partly chance, and can make similar precursors' binding differ by over 2 eV. The precursor's carbon has no sink in the model's main runs, so any that stays shuts the face, and limits the growth by assumption. A lack of deposition by the precursor alone, or a window's upper end, is therefore no sign that it's stable. In the other limit, if its carbon can also become graphite with no barrier, which may be too easy, the precursor alone first goes on depositing at 375 °C in rev-vdW-DF2. Only bare C atoms and chains become graphite, so any other fragments can jam the face, and delay that by over 100 K. At 325 °C in rev-vdW-DF2; 375 °C in r²SCAN+rVV10; 350 °C in optB88-vdW the cycles don't settle, but swing, and their mean is given. Such swings need the model's uniform layer, and may not be real.", "rev-vdW-DF2": 50.0, "r²SCAN+rVV10": 25.0, "optB88-vdW": 50.0, "RPBE": 50.0}, {"member": "NH3", "note": "With shared crowding, 25 K. The precursor's own deposition leaves 50 K of rev-vdW-DF2's window if its carbon can also become graphite with no barrier. At 375 °C rev-vdW-DF2 favours solid C after Ir(EtCp)(cod), by 0.73 eV an atom. The model keeps such atoms on top, for another dose to remove, so a real film may be less pure, or that solid. In the model all sites are alike, and each fragment and top has the best place that was found, so on this face every site can act as the step's edge, and the terraces have no paths of their own. As the precursor lands, a ligand already lets go of much of its hold on the metal, so its binding includes that, and its first barriers aren't those of the whole molecule. Whether a search finds such a form is partly chance, and can make similar precursors' binding differ by over 2 eV. The precursor's carbon has no sink in the model's main runs, so any that stays shuts the face, and limits the growth by assumption. A lack of deposition by the precursor alone, or a window's upper end, is therefore no sign that it's stable. In the other limit, if its carbon can also become graphite with no barrier, which may be too easy, the precursor alone first goes on depositing at 375 °C in rev-vdW-DF2. Only bare C atoms and chains become graphite, so any other fragments can jam the face, and delay that by over 100 K. At 350 °C in r²SCAN+rVV10; 375 to 400 °C in optB88-vdW the cycles don't settle, but swing, and their mean is given. Such swings need the model's uniform layer, and may not be real.", "rev-vdW-DF2": 100.0, "r²SCAN+rVV10": 50.0, "optB88-vdW": 50.0, "RPBE": 50.0}, {"member": "O2", "note": "With shared crowding, 0 K. At 350 °C rev-vdW-DF2 favours solid C after Ir(EtCp)(cod), by 0.77 eV an atom; and IrO2 after O2, by 0.38 eV an atom. The model keeps such atoms on top, for another dose to remove, so a real film may be less pure, or that solid. In the model all sites are alike, and each fragment and top has the best place that was found, so on this face every site can act as the step's edge, and the terraces have no paths of their own. As the precursor lands, a ligand already lets go of much of its hold on the metal, so its binding includes that, and its first barriers aren't those of the whole molecule. Whether a search finds such a form is partly chance, and can make similar precursors' binding differ by over 2 eV. The precursor's carbon has no sink in the model's main runs, so any that stays shuts the face, and limits the growth by assumption. A lack of deposition by the precursor alone, or a window's upper end, is therefore no sign that it's stable. In the other limit, if its carbon can also become graphite with no barrier, which may be too easy, the precursor alone first goes on depositing at 375 °C in rev-vdW-DF2. Only bare C atoms and chains become graphite, so any other fragments can jam the face, and delay that by over 100 K. IrO2 or IrO3 leaves as fast as its vapour pressure in the model allows at 325 to 650 °C in rev-vdW-DF2; 500 to 650 °C in r²SCAN+rVV10; 325 to 650 °C in optB88-vdW. That rate is an upper bound, and the pressure can be several powers of ten off, so any etching, onset or end of growth there is unsure. At 350 to 375 °C in r²SCAN+rVV10 the cycles don't settle, but swing, and their mean is given. Such swings need the model's uniform layer, and may not be real. Up to 400 °C the film is etched as IrO3 in only some functionals (375 to 400 °C in rev-vdW-DF2; 375 to 400 °C in optB88-vdW; 100 to 400 °C in RPBE), so that may be their error. At 100 °C that gas's vapour pressure is about 1e-16 Pa in rev-vdW-DF2, 1e-25 Pa in r²SCAN+rVV10, 1e-17 Pa in optB88-vdW and 1e3 Pa in RPBE. In rev-vdW-DF2 at 125 to 475 °C the cycles leave over 1.5 units of adsorbed oxide on each nm². It's crowded by its footprint, a rough rule on which the growth can depend strongly.", "rev-vdW-DF2": 25.0, "r²SCAN+rVV10": 75.0, "optB88-vdW": 25.0, "RPBE": 0.0}, {"member": "O2 and then H2", "note": "With shared crowding, 0 K. At 350 °C rev-vdW-DF2 favours solid C after Ir(EtCp)(cod), by 0.72 eV an atom; and IrO2 after O2, by 0.38 eV an atom. The model keeps such atoms on top, for another dose to remove, so a real film may be less pure, or that solid. In the model all sites are alike, and each fragment and top has the best place that was found, so on this face every site can act as the step's edge, and the terraces have no paths of their own. As the precursor lands, a ligand already lets go of much of its hold on the metal, so its binding includes that, and its first barriers aren't those of the whole molecule. Whether a search finds such a form is partly chance, and can make similar precursors' binding differ by over 2 eV. The precursor's carbon has no sink in the model's main runs, so any that stays shuts the face, and limits the growth by assumption. A lack of deposition by the precursor alone, or a window's upper end, is therefore no sign that it's stable. In the other limit, if its carbon can also become graphite with no barrier, which may be too easy, the precursor alone first goes on depositing at 375 °C in rev-vdW-DF2. Only bare C atoms and chains become graphite, so any other fragments can jam the face, and delay that by over 100 K. IrO2 or IrO3 leaves as fast as its vapour pressure in the model allows at 325 to 650 °C in rev-vdW-DF2; 500 to 650 °C in r²SCAN+rVV10; 325 to 650 °C in optB88-vdW. That rate is an upper bound, and the pressure can be several powers of ten off, so any etching, onset or end of growth there is unsure. At 325 °C in r²SCAN+rVV10; 350 °C in optB88-vdW the cycles don't settle, but swing, and their mean is given. Such swings need the model's uniform layer, and may not be real. Up to 400 °C the film is etched as IrO3 in only some functionals (375 to 400 °C in rev-vdW-DF2; 400 °C in optB88-vdW; 100 to 400 °C in RPBE), so that may be their error. At 100 °C that gas's vapour pressure is about 1e-16 Pa in rev-vdW-DF2, 1e-25 Pa in r²SCAN+rVV10, 1e-17 Pa in optB88-vdW and 1e3 Pa in RPBE.", "rev-vdW-DF2": 50.0, "r²SCAN+rVV10": 75.0, "optB88-vdW": 50.0, "RPBE": 0.0}, {"member": "O3", "note": "With shared crowding, 0 K. The precursor's own deposition leaves 25 K of rev-vdW-DF2's window if its carbon can also become graphite with no barrier. At 375 °C rev-vdW-DF2 favours solid C after Ir(EtCp)(cod), by 0.73 eV an atom; and IrO2 after O3, by 0.92 eV an atom. The model keeps such atoms on top, for another dose to remove, so a real film may be less pure, or that solid. In the model all sites are alike, and each fragment and top has the best place that was found, so on this face every site can act as the step's edge, and the terraces have no paths of their own. As the precursor lands, a ligand already lets go of much of its hold on the metal, so its binding includes that, and its first barriers aren't those of the whole molecule. Whether a search finds such a form is partly chance, and can make similar precursors' binding differ by over 2 eV. The precursor's carbon has no sink in the model's main runs, so any that stays shuts the face, and limits the growth by assumption. A lack of deposition by the precursor alone, or a window's upper end, is therefore no sign that it's stable. In the other limit, if its carbon can also become graphite with no barrier, which may be too easy, the precursor alone first goes on depositing at 375 °C in rev-vdW-DF2. Only bare C atoms and chains become graphite, so any other fragments can jam the face, and delay that by over 100 K. IrO2 or IrO3 leaves as fast as its vapour pressure in the model allows at 325 and 400 to 650 °C in rev-vdW-DF2; 500 to 650 °C in r²SCAN+rVV10; 325 to 350 and 400 to 650 °C in optB88-vdW; 75 °C in RPBE. That rate is an upper bound, and the pressure can be several powers of ten off, so any etching, onset or end of growth there is unsure. At 150 and 375 °C in r²SCAN+rVV10; 225 °C in optB88-vdW the cycles don't settle, but swing, and their mean is given. Such swings need the model's uniform layer, and may not be real. Up to 400 °C the film is etched as IrO3 in only some functionals (400 °C in rev-vdW-DF2; 400 °C in optB88-vdW; 50 to 400 °C in RPBE), so that may be their error. At 50 °C that gas's vapour pressure is about 1e-21 Pa in rev-vdW-DF2, 1e-30 Pa in r²SCAN+rVV10, 1e-22 Pa in optB88-vdW and 1e2 Pa in RPBE. In rev-vdW-DF2 at 50 to 75, 125 and 175 to 475 °C the cycles leave over 1.5 units of adsorbed oxide on each nm². It's crowded by its footprint, a rough rule on which the growth can depend strongly. Near or below the simulated amounts of O*, DFT's layers rebuild the face or react, so their saturation is unsure, and a real face may go on reacting.", "rev-vdW-DF2": 50.0, "r²SCAN+rVV10": 50.0, "optB88-vdW": 50.0, "RPBE": 0.0}, {"member": "O3 and then H2", "note": "With shared crowding, 0 K. The precursor's own deposition leaves 50 K of rev-vdW-DF2's window if its carbon can also become graphite with no barrier. At 350 °C rev-vdW-DF2 favours solid C after Ir(EtCp)(cod), by 0.72 eV an atom; and IrO2 after O3, by 0.96 eV an atom. The model keeps such atoms on top, for another dose to remove, so a real film may be less pure, or that solid. In the model all sites are alike, and each fragment and top has the best place that was found, so on this face every site can act as the step's edge, and the terraces have no paths of their own. As the precursor lands, a ligand already lets go of much of its hold on the metal, so its binding includes that, and its first barriers aren't those of the whole molecule. Whether a search finds such a form is partly chance, and can make similar precursors' binding differ by over 2 eV. The precursor's carbon has no sink in the model's main runs, so any that stays shuts the face, and limits the growth by assumption. A lack of deposition by the precursor alone, or a window's upper end, is therefore no sign that it's stable. In the other limit, if its carbon can also become graphite with no barrier, which may be too easy, the precursor alone first goes on depositing at 375 °C in rev-vdW-DF2. Only bare C atoms and chains become graphite, so any other fragments can jam the face, and delay that by over 100 K. IrO2 or IrO3 leaves as fast as its vapour pressure in the model allows at 325 and 400 to 650 °C in rev-vdW-DF2; 500 to 650 °C in r²SCAN+rVV10; 325 to 650 °C in optB88-vdW; 75 °C in RPBE. That rate is an upper bound, and the pressure can be several powers of ten off, so any etching, onset or end of growth there is unsure. At 325 °C in r²SCAN+rVV10; 350 °C in optB88-vdW the cycles don't settle, but swing, and their mean is given. Such swings need the model's uniform layer, and may not be real. Up to 400 °C the film is etched as IrO3 in only some functionals (400 °C in rev-vdW-DF2; 400 °C in optB88-vdW; 50 to 400 °C in RPBE), so that may be their error. At 50 °C that gas's vapour pressure is about 1e-21 Pa in rev-vdW-DF2, 1e-30 Pa in r²SCAN+rVV10, 1e-22 Pa in optB88-vdW and 1e2 Pa in RPBE.", "rev-vdW-DF2": 75.0, "r²SCAN+rVV10": 75.0, "optB88-vdW": 50.0, "RPBE": 0.0}], "agreement": {"margin": 25.0, "all methods but RPBE": {"on_each_member's_sign": {"agree": 6, "disagree": 0, "too_close_to_tell": 4}, "on_each_pair's_order": {"agree": 12, "disagree": 0, "too_close_to_tell": 33}}, "all methods": {"on_each_member's_sign": {"agree": 3, "disagree": 0, "too_close_to_tell": 7}, "on_each_pair's_order": {"agree": 3, "disagree": 7, "too_close_to_tell": 35}}, "r²SCAN+rVV10 against rev-vdW-DF2": {"on_each_member's_sign": {"agree": 6, "disagree": 0, "too_close_to_tell": 4}, "on_each_pair's_order": {"agree": 13, "disagree": 0, "too_close_to_tell": 32}, "mean_difference": -2.5, "mean_absolute_difference_as_percent_of_the_mean_size": 33.3, "mean_absolute_difference_in_changes_between_members_as_percent_of_their_mean_size": 71.4}, "optB88-vdW against rev-vdW-DF2": {"on_each_member's_sign": {"agree": 7, "disagree": 0, "too_close_to_tell": 3}, "on_each_pair's_order": {"agree": 14, "disagree": 0, "too_close_to_tell": 31}, "mean_difference": -15.0, "mean_absolute_difference_as_percent_of_the_mean_size": 28.6, "mean_absolute_difference_in_changes_between_members_as_percent_of_their_mean_size": 51.9}, "RPBE against rev-vdW-DF2": {"on_each_member's_sign": {"agree": 4, "disagree": 0, "too_close_to_tell": 6}, "on_each_pair's_order": {"agree": 11, "disagree": 3, "too_close_to_tell": 31}, "mean_difference": -25.0, "mean_absolute_difference_as_percent_of_the_mean_size": 66.7, "mean_absolute_difference_in_changes_between_members_as_percent_of_their_mean_size": 93.5}}}]}